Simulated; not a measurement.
{"material": "Fd-3m C(110) on P2₁/m ZrS₃(001)", "family": "junctions of semiconductors and insulators", "design": {"substrate": "ZrS3", "film": "C", "fit": 1}, "method": "One abrupt interface between two stoichiometric slabs in vacuum, at 0 K, with the film strained to the substrate. Indices are on the axes of each space group's standard setting. Each crystal was relaxed beforehand in r²SCAN+rVV10 in VASP. The learned potential PET-MAD ranked its faces and endings, and with D3 chose the arrangement, and but for magnetic metals and some other magnets set the film's thinning and inner displacements and each slab's far face, which DFT holds as they are. r²SCAN+rVV10 in our DFT code (PAW, 480 eV, dipole correction) relaxed up to 6 Å on each side of the interface, and the same atoms of each slab alone, for up to three pairs of endings. The values are those of the pair with the highest work of separation less the cost of its two cuts, which is the potential's less what the bare slabs gain in DFT. A bare slab of diamond, Si, Ge or SiC is then run again, as a single point, from alternating spins on its atoms that lack a fourth neighbour. If that lowers it by over 0.02 J/m², the joined cell is run from the same start. A cell that spin lowers by over 0.005 J/m², and leaves with a force of over 0.3 eV/Å, is relaxed again with it, and each cell's lowest state counts. That is done for the first pair of endings, and for any other that trails it by less than the first's bare slabs gain plus 0.15 J/m², and their ranking then counts each joined cell's gain too. Band edges are those of the unstrained bulk crystals in HSE06, plus any spin–orbit shift, lined up by the atoms' potentials in each slab's middle, and followed to the interface along any field there. The spin–orbit shifts of ZrS₃ are from r²SCAN in VASP.", "check_against_measurements": {"summary": "The valence offsets were compared with published measurements on 103 pairs, whatever face was measured, and the conduction offsets on 40, many of them derived from measured gaps. They were 0.91 and 0.93 eV off (root mean square). Half of the valence offsets were within 0.38 eV, but 19 missed by over 1 eV, and the worst by 3.9 eV. Sorted afterwards, those with a face that is said to be made neutral by a partly filled plane, or with a warning of a field, did no better than predicting no change, and those with a gap of over 6 eV were about 1.2 eV off. The work and the dipole are unchecked. About a fifth of the library was added after this comparison: most of its magnets, ordered alloys and semimetals, every crystal of over 24 atoms, and those with Pr, Nd or a noble gas.", "properties": {"valence offset": {"bar": "missed, with a mean error in a change of 0.92 eV, against a bar of 0.35 and 1.76 for predicting no change", "least_change_taken_as_resolved": "0.95 eV"}, "conduction offset": {"bar": "missed, with a mean error in a change of 0.70 eV, against a bar of 0.35 and 1.42 for predicting no change", "least_change_taken_as_resolved": "0.95 eV"}}}, "known_limit": "Our DFT code often warns that a k-mesh, which is shifted off Γ, lacks the crystal's symmetry. For 107 bulk crystals with that warning, the HSE06 gaps were within 0.1 eV of VASP's. Its effect on the slabs is untested.", "warnings": ["Nothing tests how far the two crystals would react in time, or whether this interface could be grown. Other faces, endings or oxygen contents can give very different values."], "caution": "Some of these results are doubtful; see the notes after them.", "substrate": {"formula": "ZrS3", "space_group": "P2_1/m", "lattice_lengths_A": [5.143, 3.637, 9.022], "face": "(001)", "cells_in_the_ending": 1, "outer_planes_before_relaxing": "S₂, Zr at 1.6 Å, S at 2.5 Å", "on_the_relaxed_bare_face": "each element's outermost atom lies at a depth of 0.0 Å for S and 1.6 Å for Zr", "hse06_gap_eV": 1.96, "r2scan_rvv10_gap_without_spin_orbit_coupling_eV": 1.43, "spin_orbit_coupling_included": true, "bare_ionisation_energy_eV": 6.6, "bare_electron_affinity_eV": 4.64}, "film": {"formula": "C", "space_group": "Fd-3m", "lattice_lengths_A": [3.559, 3.559, 3.559], "face": "(110)", "cells_in_the_ending": 1, "outer_planes_before_relaxing": "C₂, C₂ at 1.3 Å, C₂ at 2.5 Å", "note": "The lattice lengths are the unstrained crystal's, and the bare levels the strained film's.", "hse06_gap_eV": 5.3, "r2scan_rvv10_gap_without_spin_orbit_coupling_eV": 4.34, "spin_orbit_coupling_included": false, "bare_ionisation_energy_eV": 6.86, "bare_electron_affinity_eV": 1.56}, "fit": "2 cells of C(110) on 1 of ZrS₃(001), with [001] along [010], in 18.7 Å² and 72 atoms; the film is strained by +2.2% and +2.2% in the plane and −0.2% along its normal", "values": {"valence_offset_eV": -0.27, "conduction_offset_eV": 3.07, "work_of_separation_J_per_m2": 0.6, "shortest_distance_across_A": 1.82, "interface_dipole_eV": -0.01, "alignment": "straddling (type I), with the lower conduction edge in ZrS₃ and the higher valence edge in ZrS₃"}, "standard_errors": {}, "definitions": {"valence_offset_eV": "The film's valence edge less the substrate's.", "conduction_offset_eV": "The film's conduction edge less the substrate's.", "work_of_separation_J_per_m2": "The energy to part the interface into two relaxed slabs, with the film still strained.", "shortest_distance_across_A": "The shortest distance between an atom of the substrate and one of the film.", "interface_dipole_eV": "How far joining raises the film's levels against the substrate's, from where a common vacuum level puts them."}, "search": ["the learned potential PET-MAD, with D3's dispersion, relaxed 32 placings, and has a work of separation of 0.77 J/m² for this one", "ZrS₃ ends, before relaxing and in one cell of its face, in S₂, Zr at 1.6 Å, S at 2.5 Å", "C ends, before relaxing and in one cell of its face, in C₂, C₂ at 1.3 Å, C₂ at 2.5 Å", "the far face of C, away from the interface, is capped with hydrogen, which the count of atoms includes"], "other_endings": [], "bonding": "shortest distance across 1.82 Å (C–S, the film's atom first); contacts within 1.17 times their covalent radii and 0.7 Å of both atoms' shortest: C–S 10.7 per nm² at 1.82 Å, C–Zr 5.3 per nm² at 2.80 Å", "structure": {"cell_A": [[3.637, 0.0, 0.0], [0.0, 5.143, 0.0], [0.0, 0.0, 51.84]], "symbols": "S S Zr S S Zr S S S S Zr S S Zr S S S S Zr S S Zr S S C C C C C C C C C C C C C C C C C C C C C C H H C C C C C C C C C C C C C C C C C C C C C C H H", "substrate_atoms": 24, "positions_from_the_learned_potential_A": [[0.91, 5.06, 6.59], [0.9, 1.98, 6.6], [2.73, 0.95, 8.17], [2.73, 3.52, 9.08], [0.91, 0.94, 10.03], [0.91, 3.52, 10.94], [2.73, 2.47, 12.5], [2.73, 4.54, 12.52], [0.91, 1.09, 15.54], [0.91, 3.15, 15.56], [2.73, 2.11, 17.12], [2.73, 4.68, 18.02], [0.91, 2.11, 18.99], [0.91, 4.68, 19.89], [2.73, 3.64, 21.45], [2.73, 0.56, 21.47], [0.91, 2.25, 24.49], [0.91, 4.31, 24.51], [2.73, 3.27, 26.07], [2.78, 0.7, 27.04], [0.9, 3.27, 27.91], [1.01, 0.7, 28.95], [2.86, 4.49, 30.19], [2.86, 2.05, 30.19], [2.16, 1.99, 44.33], [1.3, 0.7, 44.33], [0.36, 0.7, 43.11], [3.1, 1.99, 43.11], [2.18, 1.99, 41.86], [1.27, 0.7, 41.86], [0.36, 0.71, 40.61], [3.09, 1.99, 40.61], [2.18, 1.99, 39.35], [1.27, 0.71, 39.35], [0.36, 0.71, 38.1], [3.09, 1.99, 38.1], [2.18, 1.99, 36.84], [1.27, 0.71, 36.84], [0.36, 0.71, 35.58], [3.09, 1.99, 35.58], [2.18, 1.99, 34.33], [1.27, 0.7, 34.33], [0.36, 0.7, 33.04], [3.11, 1.99, 33.07], [2.11, 2.0, 31.87], [1.3, 0.7, 31.86], [2.75, 1.99, 45.25], [0.71, 0.7, 45.25], [2.16, 4.56, 44.33], [1.3, 3.28, 44.33], [0.36, 3.27, 43.11], [3.1, 4.56, 43.11], [2.18, 4.56, 41.86], [1.27, 3.28, 41.86], [0.36, 3.28, 40.61], [3.09, 4.56, 40.61], [2.18, 4.56, 39.35], [1.27, 3.28, 39.35], [0.36, 3.28, 38.1], [3.09, 4.56, 38.1], [2.18, 4.56, 36.84], [1.27, 3.28, 36.84], [0.36, 3.28, 35.58], [3.09, 4.56, 35.58], [2.18, 4.56, 34.33], [1.27, 3.28, 34.35], [0.35, 3.27, 33.06], [3.11, 4.56, 33.07], [2.11, 4.55, 31.87], [1.32, 3.27, 31.95], [2.75, 4.56, 45.25], [0.71, 3.28, 45.25]], "relaxed_positions_A": [[0.91, 5.06, 6.59], [0.9, 1.98, 6.6], [2.73, 0.95, 8.17], [2.73, 3.52, 9.08], [0.91, 0.94, 10.03], [0.91, 3.52, 10.94], [2.73, 2.47, 12.5], [2.73, 4.54, 12.52], [0.91, 1.09, 15.54], [0.91, 3.15, 15.56], [2.73, 2.11, 17.12], [2.73, 4.68, 18.02], [0.91, 2.11, 18.99], [0.91, 4.68, 19.89], [2.73, 3.64, 21.45], [2.73, 0.56, 21.47], [0.91, 2.25, 24.49], [0.91, 4.31, 24.51], [2.73, 3.27, 26.07], [2.76, 0.7, 27.06], [0.89, 3.27, 27.89], [0.98, 0.7, 28.99], [2.81, 4.47, 30.16], [2.81, 2.08, 30.16], [2.11, 1.99, 44.3], [1.25, 0.7, 44.3], [0.31, 0.7, 43.08], [3.05, 1.99, 43.08], [2.13, 1.99, 41.83], [1.22, 0.7, 41.83], [0.32, 0.7, 40.58], [3.04, 1.99, 40.58], [2.13, 1.99, 39.32], [1.22, 0.7, 39.32], [0.32, 0.7, 38.07], [3.04, 1.99, 38.07], [2.13, 1.99, 36.81], [1.22, 0.7, 36.81], [0.32, 0.7, 35.56], [3.04, 1.99, 35.56], [2.13, 1.99, 34.3], [1.22, 0.7, 34.3], [0.31, 0.7, 33.01], [3.06, 1.98, 33.04], [2.08, 1.98, 31.83], [1.23, 0.7, 31.78], [2.7, 1.98, 45.22], [0.66, 0.7, 45.22], [2.11, 4.56, 44.3], [1.25, 3.27, 44.3], [0.31, 3.27, 43.08], [3.05, 4.56, 43.08], [2.13, 4.56, 41.83], [1.22, 3.27, 41.83], [0.32, 3.27, 40.58], [3.04, 4.56, 40.58], [2.13, 4.56, 39.32], [1.22, 3.27, 39.32], [0.32, 3.27, 38.07], [3.04, 4.56, 38.07], [2.13, 4.56, 36.81], [1.22, 3.27, 36.81], [0.32, 3.27, 35.56], [3.04, 4.56, 35.56], [2.13, 4.56, 34.3], [1.23, 3.27, 34.32], [0.3, 3.27, 33.05], [3.06, 4.56, 33.04], [2.08, 4.56, 31.83], [1.28, 3.27, 31.93], [2.7, 4.56, 45.22], [0.66, 3.27, 45.22]], "largest_force_eV_per_A": 0.054}, "spins_of_the_dangling_bonds": ["from a start with alternating spins, and in our DFT code's spheres, the 4 atoms with dangling bonds on C's joining face keep 0.25 µB, of both signs, when it's bare, and 0.01 to 0.31 µB in the joined cell", "spin on the dangling bonds of its joining face lowers C's bare slab by 0.23 J/m², once it's relaxed again", "starting the dangling bonds with spin lowers the joined cell by 0.25 J/m², once it's relaxed again"], "notes_on_the_results": {"warnings": ["Alone, the slab of C has states deep in its gap, as a face that isn't fully reconstructed does. Its bare levels, the dipole and the work may therefore be far from a real surface's, and so may the line-up where the crystals hardly bond.", "The joined cell has next to no gap in r²SCAN, so the offsets depend on how the states there are filled.", "The dangling bonds' spins were started only in the collinear ways that the method names, on structures that were found without them. r²SCAN often favours magnetism too much, and the real face may have none."]}, "run_times": ["structure search with the learned potential PET-MAD and D3 (72 atoms): 234 s on 16 vCPUs (AMD EPYC).", "r²SCAN+rVV10 potentials and edges of a bulk crystal in our DFT code, 2 runs (2 to 8 atoms): 7 to 8 s each on 16 vCPUs (AMD EPYC).", "HSE06 band edges of a bulk crystal in our DFT code, 2 runs (2 to 8 atoms): 4 to 9 s each on 16 vCPUs (AMD EPYC).", "r²SCAN+rVV10 relaxation of a slab in our DFT code, 3 runs (24 to 72 atoms): 36 to 154 s each on 16 vCPUs (AMD EPYC).", "r²SCAN+rVV10 single point of a slab in our DFT code, 3 runs (24 to 72 atoms): 20 to 58 s each on 16 vCPUs (Intel Xeon).", "r²SCAN+rVV10 single point of a slab, from further starts of its spins, in our DFT code, 4 runs (48 to 72 atoms): 13 to 75 s each on 16 vCPUs (AMD EPYC).", "r²SCAN+rVV10 relaxation of a slab, from further starts of its spins, in our DFT code, 2 runs (48 to 72 atoms): 146 to 160 s each on 16 vCPUs (AMD EPYC, Intel Xeon).", "HSE06 band edges of ZrS₃, at listed points and over the zone, in our DFT code (8 atoms): 13 s on 16 vCPUs (AMD EPYC).", "HSE06 band edges of C, at listed points and over the zone, in our DFT code (2 atoms): 6 s on 16 vCPUs (AMD EPYC)."]}